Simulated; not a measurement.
{"formula": "Ti6InGe", "space_group": "Amm2", "property": "Bader charges", "method": {"name": "r²SCAN, with Bader's analysis of the density", "program": "our DFT code", "known_error": "In our tests on over 100 crystals, our DFT code's and VASP's mean charges of an element differed by 0.01 e in the median, and by about 0.3 e at most, in perchlorates, where our DFT code's match a calculation with all the electrons."}, "notes": ["Sites are numbered by element in the order of the structure's list, and are given only where an element's atoms differ by 0.05 e or more.", "A Bader charge is not an oxidation state: in a salt it's usually smaller, and in an alloy it also counts how the atoms share the space.", "Our own script averages the atoms' charges, and gives any maximum of the density on a bond between two like atoms of a non-metal or metalloid to those atoms.", "Electrons between the atoms, as in an electride, count as an atom's unless the density has a maximum there."], "caution": "The crystal's structure or ground state is in some doubt; see the notes after the results.", "values": {"mean_charges_e": {"Ti": 0.58, "In": -1.66, "Ge": -1.79}, "charges_of_unlike_sites_e": {"Ti1": 0.65, "Ti2": 0.55, "Ti3": 0.66, "Ti4": 0.46}, "mean_basin_volumes_Å3": {"Ti": 14.3, "In": 26.2, "Ge": 24.8}}, "structure": {"cell": {"a": 4.672, "b": 6.023, "c": 9.742}, "sites": [["Ti", "2a", 0, 0, 0], ["Ti", "2b", 0.5, 0, 0.2895], ["Ti", "4d", 0, 0.2308, 0.7414], ["Ti", "4e", 0.5, 0.243, 0.5574], ["In", "2a", 0, 0, 0.4798], ["Ge", "2b", 0.5, 0, 0.815]], "relaxed_in": "r²SCAN", "starting_structure": "a guess, made by putting other elements into a known structure and scaling its cell"}, "ground_state": {"method": "r²SCAN", "program": "our DFT code", "energy_above_hull_meV_per_atom": 53, "magnetic_order": "antiferromagnetic", "kind_of_order_is_decided_in_this_method": false}, "notes_on_the_results": {"notes": ["The remaining notes are on the crystal's structure and ground state.", "The crystal's relaxation began in space group P-6m2 with 8 atoms in the primitive cell, and didn't keep that symmetry.", "The magnetic order is undecided, since the lowest states are too close to rank with confidence. Only some starts reach its moments, and DFT often gives such a metal moments that the real one lacks, so this one's may not be real.", "Against the structure on which the magnetic orders were first compared, the lowest one's relaxation strains the crystal by up to 4.1% and shifts atoms by up to 0.24 Å."]}, "run_times": {"this_property": ["Our DFT code, r²SCAN single point with Bader charges (16 atoms, 550 k-points, spin-polarised): 5.0 min on 16 vCPUs (AMD EPYC)."]}}